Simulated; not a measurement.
{"film": "amorphous Ga–Zn oxide (Ga:Zn = 5:1)", "defect": "two H in an oxygen vacancy", "series": "Pairs of H in oxygen vacancies in amorphous Ga–Zn oxide (Ga:Zn = 5:1), from site to site", "method": "Plane-wave PAW DFT in our DFT code, at the one k-point (¼, ¼, ¼) and at the film's own fixed lattice. r²SCAN found the structures, with the middle of a smooth cutoff at 330 eV in the searches and then at 540 eV. HSE06, DD-PBE0 and HISS are single points at those structures, at 510 eV. DD-PBE0 has 1/ε∞ = 0.309 of exact exchange, by the film's calculated ε∞, and HISS is a double range-separated hybrid. An even number of electrons was relaxed without spin, and then tested for a lower magnetic state in r²SCAN, but in the hybrids only at saddles with a narrow gap. \"HSE06, relaxed\" is no single point, but has each structure converged again in HSE06. At each charge DFT relaxed starting structures about the site, and for a full shell that stayed there a learned potential proposed more. The lowest form at the site was taken, which needn't be the lowest in the cell. Where hops were searched, it then settled, step by step, into any lower minimum that it reaches with its electrons kept, either over less than 0.2 eV or, if that minimum is no hop away, by a way no higher than its lowest hop. Values are for the settled form unless they say otherwise. At charge 0 only forms with both H on metals were searched, and others may lie lower. At +2, which was searched less widely, the pair is H₂, or one H on metal with a hydroxyl near it. A hop moves an O or H by over 1.5 Å to another site, or changes what an H is bonded to. It keeps any trapped electrons at every minimum and saddle on its way, and in r²SCAN has a barrier back of at least 0.15 eV. Its barrier is r²SCAN's highest saddle over the start, with no zero-point energy or correction for images. Where it has several, those within 0.1 eV of that one were tested too, and some lower ones, as where its prefactor is large. Its rate adds the waiting time over any of them that lengthens the wait by a quarter or more in some method. An untested one may still be the slowest. A rate is along that one way, and counts no time in any minimum but the start. A hop's end may fall further. A single hop may be undone, so these aren't the activation energies of diffusion. Climbing-image nudged elastic bands (NEBs) ran towards the likeliest neighbouring minima. A saddle was sought at each hump, and any that converged was relaxed down both sides, until saddles, or NEBs with no hump, joined the two ends, or a few rounds had run. The lowest hops found are given, with each sort of end in turn. Rates are from harmonic transition-state theory with quantum modes and no thermal expansion, times Skodje and Truhlar's tunnelling factor for a parabolic barrier. A prefactor is one saddle's rate divided by exp(−barrier/kT), so it includes the zero-point energy, which the barrier leaves out. Every method's rate has r²SCAN's prefactor, in which any other mode within 15 cm⁻¹ of zero counts as 15. The modes are the whole cell's, at the lower cutoff. Structures and charges are r²SCAN's. In, Ga and Zn count as bonded to O within 2.65, 2.35 and 2.5 Å, and to H within 2.45, 2.2 and 2.25. A bond to O is broken or made if it passes that by 0.15 Å on both sides. Coordinates are in Å from the O, the vacant site, the H or the middle of two H.", "film's_making": "The film is modelled by 8 cubic, periodic and stoichiometric cells of 174 atoms, with no surface and no hydrogen of their own. A learned potential cooled each from a melt, at 10 K/ps from 1,900 to 700 K, at no pressure. r²SCAN relaxed the cells to zero pressure, though a cube keeps a shear stress of about 1 GPa, and aged them: it put a vacancy (neutral, and +2) or a proton at each O, or a hydride beside each metal atom, relaxed, undid that and relaxed again, and kept any form that was over 0.04 eV lower with no O–O or metal–metal bond. A wider search can still find lower ones. A sputtered or ALD film isn't made so, and its structure may differ.", "known_errors": "At 34 sites r²SCAN's search was repeated with twice the effort and another seed. Of their 50 lowest barriers, 37 stayed within 0.05 eV. The rest moved by a median of 24%, and three several-fold, mostly as the defect began in another form. At the full cutoff and with opposite finite differences, 12 hops' r²SCAN prefactors moved by 0.08 of a decade (root mean square; 20%), but the harmonic approximation itself wasn't tested. Converged again in cells eight times as large, in r²SCAN at the lower cutoff, 61 barriers moved by 0.10 eV (root mean square; 12% of their mean), and most where the defect rearranges the film widely. Nine more had saddles whose filled level lay over r²SCAN's conduction edge or within 0.3 eV of it, and at least four of those ionised. Even with their electrons kept at the defect, the nine fell by 25% on average (17% in HSE06 at those structures), and two by over 75%. At the same structures, 31 r²SCAN barriers differed in VASP by 0.05 eV (root mean square; 6%). Against the RPA at the same structures, 36 barriers of defects with H were on average 12% lower in r²SCAN, and 7 to 8% in HSE06 and DD-PBE0, while HISS's scattered by 12%. For 24 of bare vacancies, the root mean square difference was 5% in HSE06 and DD-PBE0, 10% in r²SCAN and 14% in HISS.", "lab_check": "We found no measured barrier or rate that is known to be this defect's, so these values are unchecked. Models of films' anneals and transistors' drift that were built on like calculations have missed their tests against measurements.", "cell": {"atoms": "Ga60 Zn12 O102", "side_Å": 12.77, "film's_density_g/cm³": 5.2}, "site": "cell 1, site 151 (Ga2Zn2), an O that was chosen at random, apart from its cell's others", "charges": [{"charge": "0", "start": {"vacant_O_site_in_the_perfect_film": {"its_metals_(and_how_many_O_each_has)": "Ga at 1.90 Å (5 O), Ga at 1.92 Å (5 O), Zn at 2.01 Å (4 O), Zn at 2.12 Å (5 O)", "Bader_charge_e": -1.32, "electron's_potential_energy_over_the_mean_at_O_eV": -0.09}, "hydrogen_is": "two H on metals", "hydrogen": [{"nearest_O_Å": 2.444, "its_metals": "Ga at 1.55 Å (3 O), Zn at 1.98 Å (3 O)", "other_H_Å": 2.292, "Bader_charge_e": -0.43}, {"nearest_O_Å": 2.448, "its_metals": "Ga at 1.68 Å (4 O), Zn at 1.79 Å (3 O)", "other_H_Å": 2.292, "Bader_charge_e": -0.49}]}, "search": "31 relaxations at neighbouring places, 23 NEBs and 26 saddles", "hops": [{"hop": "H moves among the metals", "saddles_on_the_way": 1, "H_moves_Å": [3.78, 0.58], "film's_change": {"furthest_move": "Ga by 0.85 Å", "move_over_0.5_Å": "1 Ga and 1 O"}, "saddle": {"its_unstable_mode_moves_most": "H", "hydrogen": [{"nearest_O_Å": 2.53, "its_metals": "Ga at 1.55 Å (3 O)", "other_H_Å": 3.911, "Bader_charge_e": -0.34}, {"nearest_O_Å": 2.506, "its_metals": "Ga at 1.74 Å (4 O), Zn at 1.76 Å (3 O)", "other_H_Å": 3.911, "Bader_charge_e": -0.5}], "atoms_within_3.5_Å_of_the_moving_H_xyz": "H 0.00 0.00 0.00; Ga 0.84 0.42 -1.23; O 1.50 -1.46 -1.42; O -2.34 -0.47 0.85; O 0.18 2.22 -1.31; O -0.81 2.00 1.50; Ga -2.31 1.37 0.81; Ga 0.38 2.91 0.54; O 2.10 2.22 0.35; O 1.96 -1.82 1.55; O -1.26 -2.43 -1.55; Ga -2.58 -1.75 -0.43; Ga 2.02 -2.65 -0.09; O 1.36 0.47 -3.03; Ga 0.30 -2.14 -2.61", "imaginary_wavenumber_cm⁻¹": 112}, "end": {"hydrogen_is": "two H on metals", "hydrogen": [{"nearest_O_Å": 2.504, "its_metals": "Ga at 1.57 Å (3 O)", "other_H_Å": 4.589, "Bader_charge_e": -0.42}, {"nearest_O_Å": 2.532, "its_metals": "Ga at 1.73 Å (4 O), Zn at 1.75 Å (3 O)", "other_H_Å": 4.589, "Bader_charge_e": -0.49}]}, "end_over_the_start_eV": {"r²SCAN": 0.18, "HSE06": 0.17, "DD-PBE0": 0.17, "HISS": 0.16, "HSE06, relaxed": 0.18}, "barrier_eV": {"r²SCAN": 0.62, "HSE06": 0.64, "DD-PBE0": 0.66, "HISS": 0.7, "HSE06, relaxed": 0.64}, "barrier's_range_across_methods": {"eV": 0.08, "percent_of_their_mean": 12}, "repeats": [{"method": "Exact exchange with RPA correlation in our DFT code, on r²SCAN's orbitals, with a screening cutoff of 200 eV and at the same k-point and structures. The program warns of so coarse a mesh, but in one InGaZnO₄ cell a 2×2×2 one moved a level and two barriers by under 0.01 eV (about 1% of a barrier).", "barrier_eV": 0.61}], "zero-point_change_eV": -0.05, "rates": {"100 °C": {"prefactor_THz": 24.0, "log10_of_the_rate_per_second": {"r²SCAN": 4.9, "HSE06": 4.7, "DD-PBE0": 4.4, "HISS": 3.9, "HSE06, relaxed": 4.7}, "range_in_decades": 1.1, "H's_rate_over_D's": 1.3}, "250 °C": {"prefactor_THz": 19.0, "log10_of_the_rate_per_second": {"r²SCAN": 7.3, "HSE06": 7.1, "DD-PBE0": 6.9, "HISS": 6.5, "HSE06, relaxed": 7.1}, "range_in_decades": 0.8, "H's_rate_over_D's": 1.2}, "400 °C": {"prefactor_THz": 17.0, "log10_of_the_rate_per_second": {"r²SCAN": 8.6, "HSE06": 8.4, "DD-PBE0": 8.3, "HISS": 8.0, "HSE06, relaxed": 8.4}, "range_in_decades": 0.6, "H's_rate_over_D's": 1.2}}}, {"hop": "from two H on metals to one H on metal and a hydroxyl", "saddles_on_the_way": 1, "H_moves_Å": [1.29, 0.25], "film's_change": {"furthest_move": "Zn by 1.20 Å", "move_over_0.5_Å": "1 Zn, 2 O and 1 Ga", "bonds_broken": "1 Ga–O and 1 Zn–O", "bonds_made": "1 Ga–O and 1 Zn–O"}, "saddle": {"its_unstable_mode_moves_most": "H", "hydrogen": [{"nearest_O_Å": 1.253, "next_O_Å": 2.5, "between_those_O_Å": 2.83, "nearest_O's_metals": "Ga at 1.90 Å (4 O), Ga at 2.02 Å (5 O), Zn at 2.10 Å (4 O)", "other_H_Å": 2.585, "Bader_charge_e": 0.21}, {"nearest_O_Å": 2.449, "its_metals": "Ga at 1.68 Å (4 O), Zn at 1.74 Å (4 O)", "other_H_Å": 2.585, "Bader_charge_e": -0.5}], "atoms_within_3.5_Å_of_the_moving_H_xyz": "H 0.00 0.00 0.00; O 0.88 0.03 0.89; Ga -1.20 -0.10 -1.39; Zn 2.16 0.13 -0.78; Ga 0.03 1.58 1.87; O -0.53 2.42 0.33; Ga 0.38 -1.28 2.17; H 1.26 -0.05 -2.26; Zn 0.44 2.33 -1.35; O -0.79 -2.41 1.34; O -1.55 -2.00 -1.39; O -0.66 0.08 2.89; O 2.24 2.04 -0.81; O -2.60 1.27 -1.38; Ga -2.36 2.32 0.22; O 2.84 -1.65 -0.59; Ga -0.73 -3.26 -0.29; O -1.15 -0.28 -3.29", "imaginary_wavenumber_cm⁻¹": 1054}, "end": {"hydrogen_is": "one H on metal and a hydroxyl", "hydrogen": [{"nearest_O_Å": 0.978, "next_O_Å": 2.76, "between_those_O_Å": 3.04, "nearest_O's_metals": "Ga at 1.94 Å (5 O), Ga at 2.03 Å (5 O)", "other_H_Å": 2.9, "Bader_charge_e": 0.55}, {"nearest_O_Å": 2.371, "its_metals": "Zn at 1.64 Å (3 O), Ga at 1.70 Å (4 O)", "other_H_Å": 2.9, "Bader_charge_e": -0.49}], "trapped_electrons": {"of_the_highest_filled_level": "Ga with 3 O has 29% (and gains 0.95 e), Zn with 4 O has 12% (and gains 0.21 e)", "closest_of_those_metals": "Ga–Zn at 2.51 Å, against 2.88 in the perfect film"}}, "end_over_the_start_eV": {"r²SCAN": 0.78, "HSE06": 0.73, "DD-PBE0": 0.79, "HISS": 0.94, "HSE06, relaxed": 0.73}, "barrier_eV": {"r²SCAN": 1.07, "HSE06": 1.07, "DD-PBE0": 1.12, "HISS": 1.24, "HSE06, relaxed": 1.07}, "barrier's_range_across_methods": {"eV": 0.18, "percent_of_their_mean": 16}, "zero-point_change_eV": -0.07, "rates": {"100 °C": {"prefactor_THz": 63.0, "log10_of_the_rate_per_second": {"r²SCAN": -0.6, "HSE06": -0.6, "DD-PBE0": -1.4, "HISS": -3.0, "HSE06, relaxed": -0.6}, "range_in_decades": 2.4, "H's_rate_over_D's": 3.0}, "250 °C": {"prefactor_THz": 26.0, "log10_of_the_rate_per_second": {"r²SCAN": 3.2, "HSE06": 3.1, "DD-PBE0": 2.6, "HISS": 1.4, "HSE06, relaxed": 3.1}, "range_in_decades": 1.7, "H's_rate_over_D's": 2.1}, "400 °C": {"prefactor_THz": 18.0, "log10_of_the_rate_per_second": {"r²SCAN": 5.3, "HSE06": 5.3, "DD-PBE0": 4.8, "HISS": 3.9, "HSE06, relaxed": 5.3}, "range_in_decades": 1.3, "H's_rate_over_D's": 1.8}}}, {"hop": "from two H on metals to H₂", "saddles_on_the_way": 1, "H_moves_Å": [3.54, 1.96], "film's_change": {"furthest_move": "Ga by 0.50 Å"}, "saddle": {"its_unstable_mode_moves_most": "H", "hydrogen": [{"nearest_O_Å": 2.362, "its_metals": "Zn at 1.81 Å (3 O), Ga at 1.90 Å (3 O), Ga at 2.18 Å (4 O)", "other_H_Å": 0.951, "Bader_charge_e": -0.08}, {"nearest_O_Å": 2.232, "its_metals": "Ga at 1.72 Å (4 O)", "other_H_Å": 0.951, "Bader_charge_e": -0.29}], "atoms_within_3.5_Å_of_the_moving_H_xyz": "H 0.00 0.00 0.00; H 0.60 0.16 -0.72; Zn 0.68 -0.26 1.66; Ga -1.83 -0.21 0.49; Ga -0.10 -0.62 -2.08; O -1.84 -0.47 -1.40; Zn -0.13 2.28 0.67; O 1.47 1.52 1.28; O -0.44 2.46 -1.30; O 1.91 -1.67 1.23; O 0.44 -2.35 -1.66; Ga 1.63 -2.65 -0.26; O 1.55 0.20 -2.74; O -2.37 -2.02 0.67; Ga 1.03 1.95 -2.33; O -1.13 1.93 2.34; O -3.16 1.12 0.69", "imaginary_wavenumber_cm⁻¹": 479}, "end": {"hydrogen_is": "H₂", "hydrogen": [{"nearest_O_Å": 2.038, "other_H_Å": 0.741, "Bader_charge_e": -0.08}, {"nearest_O_Å": 2.046, "other_H_Å": 0.741, "Bader_charge_e": 0.05}], "trapped_electrons": {"of_the_highest_filled_level": "Ga with 3 O has 23% (and gains 0.75 e), Zn with 3 O has 18% (and gains 0.44 e), Zn with 4 O has 5% (and gains 0.08 e)", "closest_of_those_metals": "Ga–Zn at 2.53 Å, against 3.39 in the perfect film"}}, "end_over_the_start_eV": {"r²SCAN": 0.49, "HSE06": 0.53, "DD-PBE0": 0.59, "HISS": 0.67, "HSE06, relaxed": 0.52}, "barrier_eV": {"r²SCAN": 1.45, "HSE06": 1.5, "DD-PBE0": 1.59, "HISS": 1.69, "HSE06, relaxed": 1.5}, "barrier's_range_across_methods": {"eV": 0.24, "percent_of_their_mean": 16}, "zero-point_change_eV": -0.05, "rates": {"100 °C": {"prefactor_THz": 43.0, "log10_of_the_rate_per_second": {"r²SCAN": -6.0, "HSE06": -6.6, "DD-PBE0": -7.8, "HISS": -9.2, "HSE06, relaxed": -6.6}, "range_in_decades": 3.3, "H's_rate_over_D's": 1.4}, "250 °C": {"prefactor_THz": 33.0, "log10_of_the_rate_per_second": {"r²SCAN": -0.5, "HSE06": -0.9, "DD-PBE0": -1.8, "HISS": -2.8, "HSE06, relaxed": -0.9}, "range_in_decades": 2.3, "H's_rate_over_D's": 1.3}, "400 °C": {"prefactor_THz": 29.0, "log10_of_the_rate_per_second": {"r²SCAN": 2.6, "HSE06": 2.2, "DD-PBE0": 1.6, "HISS": 0.8, "HSE06, relaxed": 2.3}, "range_in_decades": 1.8, "H's_rate_over_D's": 1.3}}}]}], "note_on_the_runs": "A run of rough relaxations has up to four, with the time of all and the steps of the longest.", "run_times": ["rough r²SCAN relaxations of a search, in our DFT code, 8 runs (175 atoms): 489 to 1,845 s each on 4 vCPUs (AMD EPYC, Intel Xeon).", "rough r²SCAN bands, with their saddles and descents, in our DFT code, 23 runs (175 atoms): 228 to 6,284 s each on 4 vCPUs (AMD EPYC, Intel Xeon).", "r²SCAN saddle search and single point, in our DFT code, 3 runs (175 atoms): 190 to 244 s each on 8 vCPUs (AMD EPYC).", "single points in HSE06, DD-PBE0, HISS, with the search for lower states, in our DFT code, 6 runs (175 atoms): 38 to 62 s each on one H100.", "HSE06 saddle search and single point, in our DFT code, 3 runs (175 atoms): 25 to 28 s each on one H100.", "r²SCAN relaxation and single point, in our DFT code, 3 runs (175 atoms): 179 to 371 s each on 8 vCPUs (AMD EPYC, Intel Xeon).", "HSE06 relaxation and single point, in our DFT code, 3 runs (175 atoms): 21 to 24 s each on one H100.", "the whole cell's rough r²SCAN force constants, by finite differences, in our DFT code, 4 runs (175 atoms): 186 to 275 s each on one H100.", "single point with r²SCAN, then the RPA, in our DFT code, 2 runs (175 atoms): 84 s each on one H100."]}